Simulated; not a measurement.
{"property": "how strain changes a point defect's energies", "host": "zinc-blende InP", "formula": "InP", "defect": "Mg on a site of In paired with a vacancy of P", "symbol": "Mg_In–v_P", "method": "Plane-wave PAW DFT, in a supercell of 256 sites with one k-point away from Γ, Gaussian smearing of 0.01 eV and no symmetry, at 0 K and without vibrations, dispersion or spin–orbit coupling. Each charge starts from its own lowest site, structure and spin, which a search of many sites, rebonded shapes and random moves had found in r²SCAN and HSE06, without strain and with an older build. Other low shapes or spins were tried again here, and any that came lower was taken. HSE06 relaxed the atoms to 0.005 eV/Å without strain, and to 0.01 at each strain of the series. DD-r²SCAN and r²SCAN each moved the atoms again, without strain. Each method has its own lattice and elastic constants, and its cutoff's middle is 390 eV in HSE06, 450 eV in DD-r²SCAN and 450 eV in r²SCAN. DD-r²SCAN is a dielectric-dependent global hybrid on r²SCAN, whose 10.3% of exact exchange is the inverse of r²SCAN's optical permittivity. Each relaxed cell was searched for lower electronic states. A strained one starts from the unstrained structure and magnetic order, so another form may come lower under strain. Dipoles come from the stress less the perfect supercell's, averaged over the defect's own symmetry. Charged formation energies have Kumagai and Oba's correction, with r²SCAN's static permittivity and its slope in the strain. Their dipoles take the band edge's own slope, in place of the program's estimated offset.", "known_error": "Against measurements, and as a share of their mean size, HSE06 missed the volumes of 12 dopants in Si, Ge, GaAs and diamond by 20% on average, the pressure shifts of 16 levels in Si, Ge, GaAs and InP by 19%, and the traceless dipoles of 6 defects in Si and diamond by 26%, with every clear sign right. Most of those levels' shifts are largely the band's own. No other host was checked, and so no oxide or nitride.", "definitions": "Strain and stress are positive in tension. The conventional cell's a lies along x and its b in the plane of x and y, and tensors are listed as xx, yy, zz, yz, xz and xy. The elastic dipole is minus the formation energy's slope in the strain, with the atoms' chemical potentials fixed. The relaxation volume is that energy's slope in the pressure, where 1 Å³ is 6.24 meV/GPa. It's the crystal's change of volume at a fixed number of sites. An atom's listed neighbours are only its nearest, and may leave out bonds that are over about a tenth longer. So these volumes and the series leave out the new site that a vacancy's atom may take elsewhere, which its formation volume and enthalpy would include. A charged defect's values depend on where its electrons go, and have the Fermi level tied to the valence band's top unless they name the conduction band. Where a strain splits either edge, dipoles and slopes take its mean, while the series takes the highest valence state and the lowest conduction one. Under biaxial strain the crystal is a film on the named plane with a free face, and under uniaxial stress a bar along the named direction with free sides, both by linear elasticity. Slopes are for the printed orientation under each equivalent plane or direction. The series takes at each sign the one that lowers the energy most, as if the defect could turn. Each charge is oriented and turned by itself, so the difference of two charges' printed slopes needn't be a level's.", "notes": [], "host_crystal": {"space_group": "F-43m", "a_b_c_Å": {"HSE06": [5.902, 5.902, 5.902], "DD-r²SCAN": [5.892, 5.892, 5.892], "r²SCAN": [5.907, 5.907, 5.907]}, "volume_per_atom_Å3": {"HSE06": 25.7, "DD-r²SCAN": 25.57, "r²SCAN": 25.76}, "bulk_modulus_GPa": {"HSE06": 69, "DD-r²SCAN": 71, "r²SCAN": 68}, "elastic_constants_in_HSE06_GPa": {"C11": 100, "C12": 54, "C44": 47}, "band_gap_eV": {"HSE06": 1.36, "DD-r²SCAN": 1.53, "r²SCAN": 1.03}, "gap_under_pressure_meV_per_GPa": {"HSE06": 88.5, "DD-r²SCAN": 87.7, "r²SCAN": 85.5}, "dipole_to_add_per_unit_charge_for_the_conduction_band_in_HSE06_eV": [6.1, 6.1, 6.1, 0.0, 0.0, 0.0]}, "states": [{"charge": 2, "net_spin_μB": 0, "structure_in_HSE06": {"point_group_within_0.04_Å": "3m", "in_words": "One Mg has 3 P at 2.46 Å, and lies 0.54 Å from a site of In, which in the perfect crystal has 4 neighbours at a mean 2.56 Å. A site of P, which in the perfect crystal has 4 neighbours at a mean 2.56 Å, is empty, with 1 Mg at 3.09 Å and 3 In at 3.15 Å from its middle. The host's other largest moves are In by 0.59 Å, In by 0.59 Å and In by 0.59 Å.", "nearest_atoms_Å": ["Mg -0.89 -0.89 0.89", "P 0.92 -2.06 2.06", "P -2.06 -2.06 -0.92", "P -2.06 0.92 2.06", "In -0.94 2.70 -2.70", "In 2.70 -0.94 -2.70", "In 2.70 2.70 0.94"]}, "Bader_charges_and_volumes_in_HSE06": "Mg +1.57 e and 8.9 Å³; the perfect host's In +0.99 e and 21.4 Å³; the perfect host's P -0.99 e and 30.0 Å³", "elastic_dipole_eV": {"HSE06": [9.6, 9.6, 9.6, 0.7, 0.7, -0.7], "DD-r²SCAN": [9.5, 9.5, 9.5, 0.8, 0.8, -0.8], "r²SCAN": [9.2, 9.2, 9.2, 0.7, 0.7, -0.7]}, "relaxation_volume_Å3": {"HSE06": 22.2, "DD-r²SCAN": 21.5, "r²SCAN": 21.7}, "relaxation_volume_with_the_Fermi_level_at_the_conduction_band_Å3": {"HSE06": 50.6, "DD-r²SCAN": 49.5, "r²SCAN": 49.1}, "slopes_of_the_formation_energy": {"meV_per_%_of_biaxial_strain": {"(0 0 1), (0 1 0), (1 0 0)": {"HSE06": -89, "DD-r²SCAN": -87, "r²SCAN": -84}}, "meV_per_%_of_strain_under_uniaxial_stress": {"[1 1 0], [1 0 -1], [0 1 -1]": {"HSE06": -37, "DD-r²SCAN": -35, "r²SCAN": -34}, "[1 -1 0], [0 1 1], [1 0 1]": {"HSE06": -52, "DD-r²SCAN": -51, "r²SCAN": -49}}}}, {"charge": 0, "net_spin_μB": 0, "structure_in_HSE06": {"point_group_within_0.04_Å": "m", "in_words": "One Mg has 3 P at 2.47 to 2.48 Å, and lies 0.26 Å from a site of In, which in the perfect crystal has 4 neighbours at a mean 2.56 Å. A site of P, which in the perfect crystal has 4 neighbours at a mean 2.56 Å, is empty, with 2 In at 2.17 Å, 1 Mg at 2.81 Å and 1 In at 2.91 Å from its middle. The host's other largest moves are In by 0.43 Å, In by 0.43 Å and In by 0.36 Å.", "nearest_atoms_Å": ["Mg 0.82 0.82 0.81", "In -1.99 0.36 -2.20", "In 0.36 -1.99 -2.20", "P 2.13 2.13 -0.83", "P -0.82 2.12 2.14", "P 2.12 -0.82 2.14", "In -2.50 -2.50 0.87"]}, "Bader_charges_and_volumes_in_HSE06": "Mg +1.56 e and 9.2 Å³", "elastic_dipole_eV": {"HSE06": [-6.2, -6.2, -3.4, -0.3, -0.3, 3.7], "DD-r²SCAN": [-6.5, -6.5, -3.8, -0.3, -0.3, 3.6], "r²SCAN": [-6.4, -6.4, -3.9, -0.2, -0.2, 3.4]}, "relaxation_volume_Å3": {"HSE06": -12.1, "DD-r²SCAN": -12.7, "r²SCAN": -13.1}, "slopes_of_the_formation_energy": {"meV_per_%_of_biaxial_strain": {"(0 0 1)": {"HSE06": 87, "DD-r²SCAN": 89, "r²SCAN": 86}, "(0 1 0), (1 0 0)": {"HSE06": 30, "DD-r²SCAN": 32, "r²SCAN": 33}}, "meV_per_%_of_strain_under_uniaxial_stress": {"[1 1 0]": {"HSE06": 6, "DD-r²SCAN": 7, "r²SCAN": 8}, "[1 -1 0]": {"HSE06": 80, "DD-r²SCAN": 81, "r²SCAN": 77}, "[1 0 -1], [0 1 -1]": {"HSE06": 12, "DD-r²SCAN": 13, "r²SCAN": 15}, "[0 1 1], [1 0 1]": {"HSE06": 17, "DD-r²SCAN": 18, "r²SCAN": 18}}}}], "levels": [{"transition": "(+2/0)", "above_the_valence_band_eV": {"HSE06": 0.48, "DD-r²SCAN": 0.41, "r²SCAN": 0.16}, "growth_of_its_distance_from_the_valence_band_meV_per_GPa": {"HSE06": -107, "DD-r²SCAN": -107, "r²SCAN": -109}, "growth_of_its_distance_from_the_conduction_band_meV_per_GPa": {"HSE06": 196, "DD-r²SCAN": 194, "r²SCAN": 194}}], "agreement_of_the_methods": "Each of the defect's volumes and slopes has 3 methods. Of the 14 that aren't close to zero, they agree on every sign, and their range is a median 6% of the largest size. They agree on the order of the charges' volumes.", "series_in_HSE06": {"hydrostatic_pressure": {"volume_change_%": [-1.5, 0.0, 1.5], "pressure_GPa": [1.08, 0.0, -1.0], "band_gap_eV": [1.456, 1.364, 1.272], "charge_+2": {"change_in_formation_energy_meV": [141, 0, -146], "the_same_at_the_conduction_band_meV": [324, 0, -330], "mean_distance_from_Mg_to_its_3_nearest_P_Å": [2.444, 2.456, 2.469], "mean_distance_from_an_empty_site_of_P_to_its_neighbours_Å": [3.098, 3.134, 3.169]}, "charge_0": {"change_in_formation_energy_meV": [-91, 0, 68], "mean_distance_from_Mg_to_its_3_nearest_P_Å": [2.468, 2.476, 2.487], "mean_distance_from_an_empty_site_of_P_to_its_neighbours_Å": [2.459, 2.516, 2.565]}, "(+2/0)_above_the_valence_band_eV": [0.361, 0.477, 0.584]}, "biaxial_strain_on_(0 0 1)_unless_another_is_named": {"strain_%": [-2.0, -1.0, 0.0, 1.0, 2.0], "stress_GPa": [-2.05, -0.99, 0.0, 0.94, 1.82], "volume_change_per_unit_strain": 0.93, "band_gap_eV": [1.398, 1.384, 1.364, 1.24, 1.119], "rise_of_the_valence_top_beyond_its_mean_slope_meV": [75, 36, 0, 66, 127], "what_spin–orbit_coupling_would_add_to_that_rise_meV": [-3, -2, 0, -21, -28], "charge_+2": {"change_in_formation_energy_meV": [284, 150, 0, 33, 39], "the_same_at_the_conduction_band_meV": [351, 189, 0, -216, -452], "mean_distance_from_Mg_to_its_3_nearest_P_Å": [2.441, 2.448, 2.456, 2.464, 2.473], "mean_distance_from_an_empty_site_of_P_to_its_neighbours_Å": [3.09, 3.112, 3.134, 3.156, 3.178]}, "charge_0": {"plane": ["(0 0 1)", "(0 0 1)", null, "(0 1 0)", "(0 1 0)"], "change_in_formation_energy_meV": [-219, -98, 0, 20, 20], "mean_distance_from_Mg_to_its_3_nearest_P_Å": [2.462, 2.469, 2.476, 2.482, 2.487], "mean_distance_from_an_empty_site_of_P_to_its_neighbours_Å": [2.481, 2.496, 2.516, 2.553, 2.592]}, "(+2/0)_above_the_valence_band_eV": [0.226, 0.353, 0.477, 0.47, 0.467]}, "uniaxial_stress_along_[1 1 0]_unless_another_is_named": {"strain_%": [-1.0, 0.0, 1.0], "stress_GPa": [-0.97, 0.0, 0.94], "volume_change_per_unit_strain": 0.46, "band_gap_eV": [1.339, 1.364, 1.302], "rise_of_the_valence_top_beyond_its_mean_slope_meV": [51, 0, 32], "what_spin–orbit_coupling_would_add_to_that_rise_meV": [-18, 0, -8], "charge_+2": {"direction": ["[1 1 0]", null, "[1 -1 0]"], "change_in_formation_energy_meV": [134, 0, 8], "the_same_at_the_conduction_band_meV": [84, 0, -117], "mean_distance_from_Mg_to_its_3_nearest_P_Å": [2.454, 2.456, 2.462], "mean_distance_from_an_empty_site_of_P_to_its_neighbours_Å": [3.124, 3.134, 3.146]}, "charge_0": {"direction": ["[1 -1 0]", null, "[1 1 0]"], "change_in_formation_energy_meV": [-85, 0, 1], "mean_distance_from_Mg_to_its_3_nearest_P_Å": [2.47, 2.476, 2.478], "mean_distance_from_an_empty_site_of_P_to_its_neighbours_Å": [2.515, 2.516, 2.531]}, "(+2/0)_above_the_valence_band_eV": [0.367, 0.477, 0.473]}}, "run_times": ["r²SCAN relaxation and search for lower states of the perfect supercell, in the DFT code (256 atoms): 167 s on 32 vCPUs (AMD EPYC).", "r²SCAN relaxation, in the DFT code, 5 runs (255 atoms): 232 to 425 s each on 16 vCPUs (AMD EPYC 9755).", "HSE06 relaxation and search for lower states of the perfect supercell, in the DFT code (256 atoms): 72 s on one H200.", "HSE06 relaxation and search for lower states, in the DFT code, 2 runs (255 atoms): 77 to 87 s each on one H100.", "HSE06 relaxations and searches for lower states under strain of the perfect supercell, in the DFT code, 4 runs (256 atoms): 112 to 225 s each on one H200.", "HSE06 relaxations and searches for lower states under strain, in the DFT code, 2 runs (255 atoms): 540 to 561 s each on one H100.", "HSE06 relaxations and searches for lower states under strain of the perfect supercell, in the DFT code (256 atoms): 220 s on one H100.", "DD-r²SCAN relaxation and search for lower states of the perfect supercell, in the DFT code (256 atoms): 83 s on one H200.", "DD-r²SCAN relaxation and search for lower states, in the DFT code, 2 runs (255 atoms): 96 to 101 s each on one H100.", "r²SCAN relaxation and search for lower states, in the DFT code, 2 runs (255 atoms): 341 to 395 s each on 32 vCPUs (AMD EPYC 9755)."]}